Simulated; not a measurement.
{"title": "Diffusion of Zn through TaB₂, as an interstitial", "series": ["Guests in TaB₂, between the sites", "Zn in conducting borides, oxides and phosphides, between the sites"], "method": "Plane-wave PAW DFT in our DFT code, in a neutral periodic cell of the ideal crystal, of fixed size, at 0 K, with no zero-point energy or spin–orbit coupling. The learned potentials PET-MAD-S 1.6 and PET-OMat-S 1.0 proposed starting structures, and give none of the values. r²SCAN relaxed them with quicker settings: a 2×2×2 k-mesh, a smearing of 0.2 eV, coarser grids, larger cores for a host's late metals, and plane waves that fade out around 390 eV. r²SCAN's energies are single points at those structures, on a 6×6×5 mesh (interpolated from a coarser one) with that cutoff at 390 eV and a search for lower electronic and magnetic states, and are extrapolated from a smearing of 0.1 eV to none. PBEsol, RPBE and optB86b-vdW gave single points on the coarse mesh, with spin only where r²SCAN has moments and with those structures stretched to each one's own lattice, and take r²SCAN's correction for the mesh. Tantalum has 13 valence electrons.", "search": "As the barrier was high, each potential led a search of its own. In the one that is kept, the potential found 17 forms and tried 94 paths between them. Over both, r²SCAN made 102 relaxations, screened the saddles that could matter by single points, and made 99 climbing-image elastic bands, from bent starts. No saddle's vibrations were calculated. The search lets the guest push out a host atom that stays near, but adds no other defect to the ideal crystal. This is diffusion through the perfect lattice, while in a real film grain boundaries are often much faster.", "definitions": "The migration barrier is the highest saddle of the lowest path found on which the guest can travel without end, over the defect's lowest form. The highest saddle over the guest's own element is the solution energy plus the barrier. The guest comes from hexagonal close-packed Zn. A relaxation volume is by how much the defect would swell the crystal at a fixed shape (which the bulk modulus also assumes), and directions are on the conventional cell's three axes.", "known_errors": "Interstitials' barriers in compounds haven't been checked against measurements. In tests, a final mesh 1.6 times as dense moved 9 barriers by 0.01 eV on average (0.4% of their size, and 0.03 eV at most), and 21 vacancies' formation energies by 0.03 eV on average (1.4% of their size, and 0.13 eV at most). Cells of twice the size moved 14 barriers by 0.09 eV on average (3.0% of their size, and 0.39 eV at most), and 12 vacancies' formation energies by 0.07 eV on average (2.3% of their size, and 0.29 eV at most). VASP in our DFT code's place moved 7 barriers by 0.01 eV on average (0.3% of their size, and 0.02 eV at most), and 4 vacancies' formation energies by 0.01 eV on average (0.3% of their size, and 0.02 eV at most). The search can miss a lower path or form. Of 53 routes that a test searched again, twice as hard and with other potentials, 4 ended with a saddle or a resting form over 0.1 eV lower, and 2 with one that much higher, by up to 23% of the barrier. ", "host": {"name": "TaB₂", "structure": "AlB₂ type", "space_group": "P6/mmm (191)", "r²SCAN lattice constants, Å": [3.09, 3.09, 3.304], "r²SCAN bulk modulus, GPa": 315, "supercell": "192 sites, at least 12.36 Å from their images", "formation energy, eV per atom": {"r²SCAN": -0.68, "PBEsol": -0.71, "RPBE": -0.63, "optB86b-vdW": -0.66}, "r²SCAN mean Bader charges, e": {"Ta": 1.53, "B": -0.76}}, "values": {"migration barrier, eV": {"r²SCAN": 4.02, "PBEsol": 3.81, "RPBE": 3.89, "optB86b-vdW": 3.8}, "solution energy, eV": {"r²SCAN": 7.41, "PBEsol": 7.58, "RPBE": 7.3, "optB86b-vdW": 7.35}, "highest saddle over the guest's own element, eV": {"r²SCAN": 11.44, "PBEsol": 11.4, "RPBE": 11.19, "optB86b-vdW": 11.15}, "directions": "That barrier is for travel in all three dimensions.", "with the guest never resting on a host atom's site": {"lowest such form over the lowest of all, eV": {"r²SCAN": 3.71, "PBEsol": 3.55, "RPBE": 3.62, "optB86b-vdW": 3.54}, "migration barrier from that form, eV": {"r²SCAN": 0.31, "PBEsol": 0.26, "RPBE": 0.27, "optB86b-vdW": 0.26}}, "agreement": "r²SCAN, PBEsol, RPBE and optB86b-vdW put the migration barrier from 3.80 to 4.02 eV, a spread of 5% of r²SCAN's value."}, "rates": {"about": "Each is log₁₀ of a rate in s⁻¹, as ν exp(−E/kT) with that functional's energy. ν is 4.5 THz, the frequency in a sine-shaped well of the limiting hop's r²SCAN height, length and mass. That leaves out the entropy and the number of equivalent hops, which can add two or more decades, and an error of 0.1 eV is 0.75 decades at 400 °C.", "one interstitial's passages over the highest saddle": {"100 °C": {"r²SCAN": -41.7, "PBEsol": -38.9, "RPBE": -39.9, "optB86b-vdW": -38.7}, "400 °C": {"r²SCAN": -17.5, "PBEsol": -15.9, "RPBE": -16.5, "optB86b-vdW": -15.8}, "800 °C": {"r²SCAN": -6.2, "PBEsol": -5.3, "RPBE": -5.6, "optB86b-vdW": -5.2}}}, "the lowest form, in r²SCAN": {"form": "The guest is on a site of B, 0.06 Å from its centre. Empty or shared site: B (1.7 Å from the guest). An atom of B (2.0 Å from the guest) lies off the sites, 1.55 Å from an atom of B. An atom of B (2.0 Å from the guest) lies off the sites, 1.55 Å from an atom of B.", "guest's nearest atoms' distances, Å": {"B": [1.97, 1.97, 2.02, 2.02]}, "guest's moment, μB": 0.0, "relaxation volume, Å³": 20.8, "atoms around the guest (x y z from it, Å)": "B 1.68 1.02 0.00; B -1.68 1.02 0.00; B 0.00 -1.86 0.78; B 0.00 -1.86 -0.78; Ta 0.00 1.92 1.73; Ta 0.00 1.92 -1.73; Ta -1.63 -0.83 -1.88; Ta -1.63 -0.83 1.88; Ta 1.63 -0.83 -1.88; Ta 1.63 -0.83 1.88; B 1.41 -2.57 0.00; B -1.41 -2.57 0.00; B 3.10 0.05 0.00; B -3.10 0.05 0.00; B 1.56 2.75 0.00; B -1.56 2.75 0.00; B 0.00 0.07 -3.34; B 0.00 0.07 3.34; B 3.03 -1.72 0.00; B -3.03 -1.72 0.00"}, "the highest saddle, in r²SCAN": {"on a hop in which": "the guest moves 1.04 Å", "guest's nearest atoms' distances, Å": {"B": [1.9, 2.01, 2.04, 2.26], "Ta": [2.21, 2.21, 2.46]}, "guest's Bader charge, e": -0.01, "guest's Bader volume, Å³": 9.3, "guest's moment, μB": 0.0, "relaxation volume, Å³": 21.9, "atoms around the guest (x y z from it, Å)": "B -0.45 -0.26 1.82; B -0.45 -0.26 -1.94; B 1.10 0.63 1.60; Ta -0.63 2.08 -0.36; Ta 1.47 -1.61 -0.35; B 1.09 0.63 -1.87; Ta -2.11 -1.23 -0.31; B -1.96 0.65 1.46; B -0.41 -2.04 1.46; B -2.02 0.69 -1.92; B -0.41 -2.10 -1.93; Ta 2.58 1.48 -0.17; B 1.07 2.43 1.47; B 2.64 -0.29 1.47; B 2.66 -0.28 -1.92; B 1.09 2.46 -1.92; B -1.99 2.43 1.47; B 1.12 -2.95 1.48"}, "path": {"about": "Energies here are r²SCAN's with the quicker settings, over form A, which is the lowest with the final ones. These hops can be repeated without end, and each round advances the guest by 3.3 Å along [0 0 1] on average.", "forms": {"A": {"energy, eV": 0.0, "form": "The guest is on a site of B, 0.06 Å from its centre. Empty or shared site: B (1.7 Å from the guest). An atom of B (2.0 Å from the guest) lies off the sites, 1.55 Å from an atom of B. An atom of B (2.0 Å from the guest) lies off the sites, 1.55 Å from an atom of B."}, "B": {"energy, eV": 0.74, "form": "The guest is on a site of B, 0.09 Å from its centre. An atom of B (2.0 Å from the guest) lies off the sites, 1.59 Å from an atom of B."}, "C": {"energy, eV": 3.68, "form": "The guest lies off the sites, 1.13 Å from the nearest."}}, "hops": [{"from": "A", "to": "B", "in which": "an atom of B moves 2.08 Å", "top, eV": 1.1}, {"from": "B", "to": "C", "in which": "an atom of B moves 1.46 Å and the guest moves 1.22 Å", "top, eV": 3.91}, {"from": "C", "to": "C", "in which": "the guest moves 1.04 Å", "top, eV": 3.98}, {"from": "C", "to": "B", "in which": "an atom of B moves 1.46 Å and the guest moves 1.22 Å", "top, eV": 3.91}, {"from": "B", "to": "A", "in which": "an atom of B moves 2.08 Å", "top, eV": 1.1}]}, "notes_on_the_results": {"doubts": ["In r²SCAN this ideal crystal would gain by forming vacancies at any chemical potentials, so a real one probably differs from it, and nothing is given for an equilibrium."]}, "run_times": ["r²SCAN relaxation of the perfect supercell, in our DFT code (192 atoms): 106 s on 16 vCPUs (AMD EPYC).", "r²SCAN single points at the full cutoff, on the fine mesh with a search for lower electronic states, and on the coarse mesh, in our DFT code (192 atoms): 793 s on 16 vCPUs (AMD EPYC).", "single points in PBEsol, RPBE, optB86b-vdW, in our DFT code (192 atoms): 202 s on 8 vCPUs (AMD EPYC).", "relaxations of a reference crystal or molecule in each functional, in our DFT code, 8 runs (1 to 36 atoms): 5 to 49 s each on 8 vCPUs (AMD EPYC).", "a search for forms and paths with the learned potential PET-OMat-S 1.0, which only proposes structures (193 atoms): 2,305 s on 8 vCPUs (Intel Xeon).", "a stretch of the search for the lowest path, which is many r²SCAN relaxations and elastic bands, in our DFT code, 3 runs (193 atoms): 228 to 2,728 s each on one H100.", "a search for forms and paths with the learned potential PET-MAD-S 1.6, which only proposes structures (193 atoms): 5,870 s on 8 vCPUs (Intel Xeon).", "r²SCAN single points at the full cutoff, on the fine mesh with a search for lower electronic states, and on the coarse mesh, in our DFT code, 4 runs (193 atoms): 32 to 39 s each on one H100.", "single points in PBEsol, RPBE, optB86b-vdW, in our DFT code (193 atoms): 24 s on one H100."]}